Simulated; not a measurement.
{"material": "P6₃/mmc Os(10-11) on Pbca HfO₂(010)", "family": "metals on semiconductors and insulators", "design": {"substrate": "HfO2 Pbca", "film": "Os", "fit": 1}, "method": "One abrupt interface between two stoichiometric slabs in vacuum, at 0 K, with the film strained to the substrate. Indices are on the axes of each space group's standard setting. Each crystal was relaxed beforehand in r²SCAN+rVV10 in VASP. The learned potential PET-MAD ranked its faces and endings, and with D3 chose the arrangement, and but for magnetic metals and some other magnets set the film's thinning and inner displacements and each slab's far face, which DFT holds as they are. r²SCAN+rVV10 in our DFT code (PAW, 480 eV, dipole correction) relaxed up to 6 Å on each side of the interface, and the same atoms of each slab alone, for up to three pairs of endings. The values are those of the pair with the highest work of separation less the cost of its two cuts, which is the potential's less what the bare slabs gain in DFT. Band edges are those of the unstrained bulk crystals in HSE06, plus any spin–orbit shift from r²SCAN in VASP, lined up by the atoms' potentials in each slab's middle, and followed to the interface along any field there.", "check_against_measurements": {"summary": "The barriers were compared with published measurements on 249 pairs, whatever face was measured and with a pair's two barriers related by its measured gap, and were 0.45 eV off for electrons and 0.53 for holes (root mean square), with the largest misses on wide gaps. Their differences between two substrates under one metal beat predicting none, though for electrons only narrowly without the gaps of over 5 eV, but those between two metals on one substrate didn't: they were 0.44 eV off against 0.38, though 70% of those measured at 0.2 eV or more had the right sign. The works were compared with those of 62 pairs, mostly from liquid drops on ceramics or glass and then raised by 28% (the median by which the solid metals' calculated surface energies exceed their liquids' measured surface tensions), and were 0.76 J/m² too high on average, most of all on nitrides, SiC and diamond, and their differences were worse than predicting none (1.04 against 0.54 J/m²). The dipole is unchecked. Where two metals' barriers were calculated to differ by 0.65 eV or more, the measured difference was typically a third of that, so a ranking of metals is the calculation's, and may not hold in real contacts. The 25 electron barriers that were calculated at 0.6 eV or less, with 1.5 eV or more for holes, were 0.5 eV too low on average. About a fifth of the library was added after this comparison: most of its magnets, ordered alloys and semimetals, every crystal of over 24 atoms, and those with Pr, Nd or a noble gas. Eleven electron barriers with those metals, seven of them Cr's, were then 0.77 eV off, or 0.43 without Cr on BN, which was 2.2 eV too low. Three more were stopped unfinished.", "properties": {"electron barrier": {"bar": "missed, with an error in a change of substrate of 0.63 eV, against a bar of 0.40 and 1.31 for predicting no change", "least_change_taken_as_resolved": "0.65 eV"}, "hole barrier": {"bar": "missed, with an error in a change of substrate of 0.80 eV, against a bar of 0.40 and 1.71 for predicting no change", "least_change_taken_as_resolved": "0.8 eV"}}, "failed": {"a barrier's change between two metals on one substrate": "an error of 0.44 eV, against a bar of 0.40 and 0.38 for predicting no change", "work of separation": "an error in a change of 1.04 J/m², against a bar of 0.45 and 0.54 for predicting no change"}}, "known_limit": "Against measurements of liquid metals on crystals with a gap, this method's works of separation did worse than predicting no change. They are those of ideal, clean faces, and can be many times the measured ones, above all on diamond, SiC and nitrides.", "warnings": ["Nothing tests how far the two crystals would react in time, or whether this interface could be grown. Other faces, endings or oxygen contents can give very different values."], "substrate": {"formula": "HfO2", "space_group": "Pbca", "lattice_lengths_A": [5.037, 9.968, 5.214], "face": "(010)", "cells_in_the_ending": 1, "outer_planes_before_relaxing": "O₂, Hf₂ at 0.9 Å, O₂ at 1.8 Å, O₂ at 2.3 Å", "on_the_relaxed_bare_face": "each element's outermost atom lies at a depth of 0.0 Å for O and 1.0 Å for Hf", "hse06_gap_eV": 6.01, "r2scan_rvv10_gap_without_spin_orbit_coupling_eV": 4.88, "spin_orbit_coupling_included": true, "bare_ionisation_energy_eV": 8.65, "bare_electron_affinity_eV": 2.64}, "film": {"formula": "Os", "space_group": "P6_3/mmc", "lattice_lengths_A": [2.728, 2.728, 4.315], "face": "(10-11)", "cells_in_the_ending": 1, "outer_planes_before_relaxing": "Os, Os at 0.3 Å, Os at 2.1 Å, Os at 2.4 Å", "note": "The lattice lengths are the unstrained crystal's, and the bare levels the strained film's.", "bare_work_function_eV": 5.43}, "fit": "4 cells of Os(10-11) on 2 of HfO₂(010), with [1-210] along [001], in 52.5 Å² and 144 atoms; the film is strained by +2.4% and −4.5% in the plane and +0.7% along its normal", "values": {"electron_barrier_eV": 2.22, "hole_barrier_eV": 3.79, "work_of_separation_J_per_m2": 2.4, "shortest_distance_across_A": 1.99, "interface_dipole_eV": 0.57}, "standard_errors": {}, "definitions": {"electron_barrier_eV": "The substrate's conduction edge less the Fermi level.", "hole_barrier_eV": "The Fermi level less the substrate's valence edge.", "work_of_separation_J_per_m2": "The energy to part the interface into two relaxed slabs, with the film still strained.", "shortest_distance_across_A": "The shortest distance between an atom of the substrate and one of the film.", "interface_dipole_eV": "How far joining raises the film's levels against the substrate's, from where a common vacuum level puts them."}, "search": ["the learned potential PET-MAD, with D3's dispersion, relaxed 32 placings, and has a work of separation of 2.29 J/m² for this one", "HfO₂ ends, before relaxing and in one cell of its face, in O₂, Hf₂ at 0.9 Å, O₂ at 1.8 Å, O₂ at 2.3 Å", "Os ends, before relaxing and in one cell of its face, in Os, Os at 0.3 Å, Os at 2.1 Å, Os at 2.4 Å"], "other_endings": [], "bonding": "shortest distance across 1.99 Å (Os–O, the film's atom first); contacts within 1.17 times their covalent radii and 0.7 Å of both atoms' shortest: Os–O 11.4 per nm² at 1.99–2.22 Å, Os–Hf 5.7 per nm² at 2.84–2.98 Å", "structure": {"cell_A": [[0.0, 5.214, 0.0], [-10.074, 0.0, 0.0], [0.0, 0.0, 44.8]], "symbols": "O O Hf Hf O O O O Hf Hf O O O O Hf Hf O O O O Hf Hf O O O O Hf Hf O O O O Hf Hf O O O O Hf Hf O O O O Hf Hf O O O O Hf Hf O O O O Hf Hf O O O O Hf Hf O O O O Hf Hf O O O O Hf Hf O O O O Hf Hf O O O O Hf Hf O O O O Hf Hf O O Os Os Os Os Os Os Os Os Os Os Os Os Os Os Os Os Os Os Os Os Os Os Os Os Os Os Os Os Os Os Os Os Os Os Os Os Os Os Os Os Os Os Os Os Os Os Os Os", "substrate_atoms": 96, "positions_from_the_learned_potential_A": [[-0.46, 4.41, 6.68], [-2.98, 3.42, 6.68], [-1.35, 2.94, 7.69], [-3.86, 4.88, 7.69], [-2.55, 1.2, 8.5], [-5.07, 1.41, 8.5], [-2.48, 3.92, 9.11], [-10.04, 3.9, 9.11], [-3.77, 2.38, 9.94], [-1.25, 0.23, 9.94], [-4.4, 0.66, 10.89], [-1.88, 1.95, 10.89], [-1.86, 4.57, 11.7], [-4.38, 3.25, 11.7], [-1.23, 2.79, 12.64], [-3.75, 5.03, 12.64], [-0.01, 1.24, 13.56], [-2.53, 1.36, 13.56], [-5.02, 3.97, 14.03], [-2.51, 3.85, 14.03], [-3.81, 2.42, 14.94], [-1.29, 0.18, 14.94], [-3.18, 0.64, 15.87], [-0.66, 1.96, 15.87], [-0.66, 4.57, 16.69], [-3.18, 3.25, 16.69], [-1.29, 2.79, 17.63], [-3.81, 5.03, 17.63], [-2.51, 1.24, 18.54], [-5.02, 1.36, 18.54], [-2.53, 3.97, 19.01], [-0.01, 3.85, 19.01], [-3.75, 2.42, 19.92], [-1.23, 0.18, 19.92], [-4.39, 0.65, 20.86], [-1.88, 1.94, 20.89], [-1.85, 4.55, 21.7], [-4.4, 3.27, 21.68], [-1.21, 2.78, 22.6], [-3.74, 5.04, 22.58], [-10.04, 1.27, 23.62], [-2.48, 1.34, 23.54], [-5.01, 4.02, 23.98], [-2.5, 3.82, 24.03], [-3.81, 2.45, 24.94], [-1.34, 0.15, 24.91], [-3.2, 0.66, 25.75], [-0.68, 1.96, 25.89], [-5.5, 4.41, 6.68], [-8.02, 3.42, 6.68], [-6.38, 2.94, 7.69], [-8.9, 4.88, 7.69], [-7.59, 1.2, 8.5], [-0.03, 1.41, 8.5], [-7.52, 3.92, 9.11], [-5.0, 3.9, 9.11], [-8.8, 2.38, 9.94], [-6.28, 0.23, 9.94], [-9.44, 0.66, 10.89], [-6.92, 1.95, 10.89], [-6.9, 4.57, 11.7], [-9.42, 3.25, 11.7], [-6.27, 2.79, 12.64], [-8.79, 5.03, 12.64], [-5.05, 1.24, 13.56], [-7.57, 1.36, 13.56], [-10.06, 3.97, 14.03], [-7.54, 3.85, 14.03], [-8.84, 2.42, 14.94], [-6.33, 0.18, 14.94], [-8.22, 0.64, 15.87], [-5.7, 1.96, 15.87], [-5.7, 4.57, 16.69], [-8.22, 3.25, 16.69], [-6.33, 2.79, 17.63], [-8.84, 5.03, 17.63], [-7.54, 1.24, 18.54], [-10.06, 1.36, 18.54], [-7.57, 3.97, 19.01], [-5.05, 3.85, 19.01], [-8.79, 2.42, 19.92], [-6.27, 0.18, 19.92], [-9.45, 0.67, 20.91], [-6.92, 1.94, 20.91], [-6.92, 4.56, 21.7], [-9.42, 3.26, 21.71], [-6.26, 2.79, 22.63], [-8.78, 5.03, 22.62], [-4.99, 1.28, 23.49], [-7.55, 1.34, 23.59], [-10.07, 3.97, 24.05], [-7.55, 3.87, 24.09], [-8.83, 2.43, 24.94], [-6.27, 0.19, 24.93], [-8.11, 0.75, 26.0], [-5.76, 2.08, 25.57], [-4.0, 0.71, 38.12], [-6.3, 4.62, 37.85], [-7.89, 0.71, 36.13], [-5.17, 0.71, 35.84], [-6.69, 4.62, 34.04], [-3.99, 4.62, 33.7], [-5.54, 0.71, 31.96], [-7.88, 4.61, 31.63], [-4.32, 4.63, 29.89], [-6.66, 0.7, 29.52], [-8.23, 4.61, 27.72], [-5.52, 4.59, 27.56], [-9.04, 2.01, 38.12], [-1.26, 0.71, 37.85], [-2.85, 2.01, 36.13], [-0.13, 2.01, 35.84], [-1.66, 0.71, 34.04], [-9.03, 0.71, 33.7], [-0.49, 2.01, 31.95], [-2.81, 0.72, 31.63], [-9.36, 0.7, 29.85], [-1.65, 2.02, 29.53], [-3.21, 0.71, 27.79], [-0.51, 0.68, 27.55], [-4.0, 3.32, 38.12], [-6.3, 2.01, 37.85], [-7.89, 3.32, 36.13], [-5.17, 3.32, 35.84], [-6.69, 2.01, 34.04], [-3.99, 2.01, 33.7], [-5.54, 3.32, 31.96], [-7.86, 2.02, 31.62], [-4.34, 2.01, 29.85], [-6.7, 3.32, 29.51], [-8.26, 2.02, 27.78], [-5.59, 2.02, 27.54], [-9.04, 4.62, 38.12], [-1.26, 3.32, 37.85], [-2.85, 4.62, 36.13], [-0.13, 4.62, 35.84], [-1.66, 3.32, 34.04], [-9.03, 3.32, 33.7], [-0.49, 4.62, 31.96], [-2.82, 3.32, 31.64], [-9.38, 3.32, 29.8], [-1.65, 4.62, 29.52], [-3.25, 3.31, 27.81], [-0.56, 3.37, 27.43]], "relaxed_positions_A": [[-0.46, 4.41, 6.68], [-2.98, 3.42, 6.68], [-1.35, 2.94, 7.69], [-3.86, 4.88, 7.69], [-2.55, 1.2, 8.5], [-5.07, 1.41, 8.5], [-2.48, 3.92, 9.11], [-10.04, 3.9, 9.11], [-3.77, 2.38, 9.94], [-1.25, 0.23, 9.94], [-4.4, 0.66, 10.89], [-1.88, 1.95, 10.89], [-1.86, 4.57, 11.7], [-4.38, 3.25, 11.7], [-1.23, 2.79, 12.64], [-3.75, 5.03, 12.64], [-0.01, 1.24, 13.56], [-2.53, 1.36, 13.56], [-5.02, 3.97, 14.03], [-2.51, 3.85, 14.03], [-3.81, 2.42, 14.94], [-1.29, 0.18, 14.94], [-3.18, 0.64, 15.87], [-0.66, 1.96, 15.87], [-0.66, 4.57, 16.69], [-3.18, 3.25, 16.69], [-1.29, 2.79, 17.63], [-3.81, 5.03, 17.63], [-2.51, 1.24, 18.54], [-5.02, 1.36, 18.54], [-2.53, 3.97, 19.01], [-0.01, 3.85, 19.01], [-3.75, 2.42, 19.92], [-1.23, 0.18, 19.92], [-4.36, 0.64, 20.83], [-1.85, 1.96, 20.85], [-1.84, 4.56, 21.68], [-4.38, 3.26, 21.66], [-1.22, 2.78, 22.6], [-3.75, 5.04, 22.59], [-10.05, 1.25, 23.57], [-2.49, 1.35, 23.49], [-5.01, 4.02, 23.97], [-2.51, 3.83, 24.0], [-3.8, 2.46, 24.96], [-1.35, 0.15, 24.88], [-3.21, 0.66, 25.7], [-0.67, 1.94, 25.84], [-5.5, 4.41, 6.68], [-8.02, 3.42, 6.68], [-6.38, 2.94, 7.69], [-8.9, 4.88, 7.69], [-7.59, 1.2, 8.5], [-0.03, 1.41, 8.5], [-7.52, 3.92, 9.11], [-5.0, 3.9, 9.11], [-8.8, 2.38, 9.94], [-6.28, 0.23, 9.94], [-9.44, 0.66, 10.89], [-6.92, 1.95, 10.89], [-6.9, 4.57, 11.7], [-9.42, 3.25, 11.7], [-6.27, 2.79, 12.64], [-8.79, 5.03, 12.64], [-5.05, 1.24, 13.56], [-7.57, 1.36, 13.56], [-10.06, 3.97, 14.03], [-7.54, 3.85, 14.03], [-8.84, 2.42, 14.94], [-6.33, 0.18, 14.94], [-8.22, 0.64, 15.87], [-5.7, 1.96, 15.87], [-5.7, 4.57, 16.69], [-8.22, 3.25, 16.69], [-6.33, 2.79, 17.63], [-8.84, 5.03, 17.63], [-7.54, 1.24, 18.54], [-10.06, 1.36, 18.54], [-7.57, 3.97, 19.01], [-5.05, 3.85, 19.01], [-8.79, 2.42, 19.92], [-6.27, 0.18, 19.92], [-9.42, 0.65, 20.88], [-6.89, 1.96, 20.87], [-6.9, 4.57, 21.69], [-9.4, 3.25, 21.69], [-6.26, 2.79, 22.64], [-8.77, 5.03, 22.62], [-5.0, 1.27, 23.45], [-7.56, 1.35, 23.55], [-10.07, 3.96, 24.02], [-7.56, 3.87, 24.06], [-8.84, 2.43, 24.92], [-6.27, 0.19, 24.92], [-8.14, 0.73, 25.96], [-5.75, 2.08, 25.54], [-4.04, 0.71, 38.08], [-6.35, 4.62, 37.81], [-7.93, 0.71, 36.09], [-5.21, 0.71, 35.79], [-6.74, 4.62, 34.0], [-4.04, 4.62, 33.66], [-5.58, 0.71, 31.91], [-7.91, 4.61, 31.59], [-4.34, 4.62, 29.86], [-6.69, 0.69, 29.47], [-8.25, 4.62, 27.67], [-5.54, 4.59, 27.54], [-9.08, 2.01, 38.08], [-1.31, 0.71, 37.81], [-2.9, 2.01, 36.09], [-0.18, 2.01, 35.79], [-1.7, 0.71, 34.0], [-9.07, 0.71, 33.66], [-0.52, 2.01, 31.91], [-2.83, 0.72, 31.59], [-9.41, 0.7, 29.84], [-1.69, 2.01, 29.47], [-3.23, 0.71, 27.75], [-0.52, 0.71, 27.55], [-4.04, 3.32, 38.08], [-6.35, 2.01, 37.81], [-7.93, 3.32, 36.09], [-5.21, 3.32, 35.79], [-6.74, 2.01, 34.0], [-4.04, 2.01, 33.66], [-5.58, 3.31, 31.93], [-7.88, 2.02, 31.59], [-4.35, 2.01, 29.82], [-6.77, 3.31, 29.46], [-8.27, 2.03, 27.75], [-5.6, 2.01, 27.53], [-9.08, 4.62, 38.08], [-1.31, 3.32, 37.81], [-2.9, 4.62, 36.09], [-0.18, 4.62, 35.79], [-1.7, 3.32, 34.0], [-9.07, 3.32, 33.66], [-0.54, 4.62, 31.92], [-2.86, 3.32, 31.6], [-9.4, 3.32, 29.76], [-1.69, 4.62, 29.47], [-3.26, 3.31, 27.77], [-0.56, 3.36, 27.4]], "largest_force_eV_per_A": 0.017}, "run_times": ["structure search with the learned potential PET-MAD and D3 (144 atoms): 304 s on 16 vCPUs (AMD EPYC).", "r²SCAN+rVV10 potentials and edges of a bulk crystal in our DFT code (24 atoms): 12 s on 16 vCPUs (Intel Xeon).", "HSE06 band edges of a bulk crystal in our DFT code (24 atoms): 25 s on 60 vCPUs (AMD EPYC).", "r²SCAN+rVV10 relaxation of a slab in our DFT code, 3 runs (48 to 144 atoms): 93 to 767 s each on 16 vCPUs (AMD EPYC, Intel Xeon).", "r²SCAN+rVV10 single point of a slab in our DFT code, 3 runs (48 to 144 atoms): 22 to 638 s each on 16 vCPUs (AMD EPYC, Intel Xeon)."]}